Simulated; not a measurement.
{"property": "nucleation of a metal on a surface: a small cluster, flat against heaped", "metal": "Ta", "atoms": 5, "substrate": "bare cubic TaN(100), distorted", "series": ["Ta clusters on bare cubic TaN(100), distorted, by the number of atoms", "Clusters of 5 atoms on bare cubic TaN(100), distorted, by the metal", "Clusters of 5 Ta atoms, by the substrate"], "slab": "The slab was cut from the bulk crystal, with 3 atomic layers. The lowest is held at the bulk's places. Its cell has 96 atoms. Real cubic TaN has vacancies. This perfect, thin slab distorts, which in r²SCAN+rVV10 lifts one top N in four and lowers the energy by about 0.17 eV for each top Ta. That pattern is this cell's, not a measured one, and another functional or an adsorbate can change it. ", "method": "Plane-wave PAW DFT, with a dipole correction, a 3×3 k-mesh and 0.15 eV of Gaussian smearing, from which the energies are extrapolated to none. PBEsol (cutoff 510 eV) chose the structures. r²SCAN+rVV10 (510 eV) and RPBE (510 eV) relaxed those again wherever they give a value, with no wider search. All are on r²SCAN+rVV10's lattice. In the DFT code each final energy had a search for lower electronic states with collinear spins, which doesn't try every magnetic order. There is no spin–orbit, zero-point or thermal term, and no vibrations were calculated. The free atom is in each method's lowest state, which needn't be the real atom's.", "search": "The learned potentials PET-MAD-S v1.6.0 and PET-OMat-S v1.0.0 (with D3) and a third one relaxed 470 random, grown and altered starts, and any that split or came within 4.3 Å of its periodic image was dropped. PBEsol at 450 eV on a 2×2 k-mesh shifted off Γ began to relax 23 of their low structures, and went on with 10, of which 4 had the full settings. A potential also chose some of the relaxations' steps, but every structure here ends on DFT's own forces (at most 0.06 eV/Å, or 0.08 in the other relaxed methods).", "definitions": "A cluster is heaped if an atom sits on top of others, or stands over 1.2 Å above one and clearly further from the slab, so an upright one counts. Any other is called flat, and can be tilted, puckered or even three-dimensional. Either may be a saddle. One under which a bond of the slab has parted counts apart, as reacted. Reactions, alloying and defects weren't searched for. But for their difference, the energies are of the lower of flat and heaped, and a positive binding is a gain.", "known_errors": "This method missed our own marks against measurements. In r²SCAN+rVV10, dimers' binding on metals had a median error of 47% (0.09 eV; always guessing the measured median gives 34%), too strong in 6 of 14, with the right sign in 10 of 11 changes over 0.1 eV. Lone atoms' binding, nearly all on metals, had a median error of 26% (0.53 eV; always guessing the measured median gives 15%), too strong in 21 of 26, with the right sign in 48 of 62 changes over 0.1 eV. Whether the flat cluster of six is the lower gave the observed wetting in 50 of 59 pairs, and wrongly said 'wets' in 9 and 'does not wet' in 0, while guessing that metals alone are wetted gets 50. No nitride, silica or passivated face was among these. A search of twice the effort from another seed, on 25 random pairs of this sort, ended over 0.1 eV lower for 8 of 129 structures and as much higher for 1 (by at most 1.2 eV, or 11% of that one's binding against free atoms). It found 6 forms that the first hadn't, and missed 3. With a denser mesh (and a metal one layer thicker) or a wider sheet, the binding per atom of 12 clusters of four against free atoms moved by at most 0.09 eV (2%). Heaped less flat moved by at most 0.11 eV (10% of its mean size), but for one case whose new search missed the lowest heap, by 2.0 eV.", "doubts": ["Some of these results are doubtful; see the notes after them."], "energies_eV": {"heaped less flat, for the whole cluster (positive if flat is lower)": {"PBEsol": 0.3, "r²SCAN+rVV10": 0.2, "RPBE": -0.08}, "binding per atom, against lone adatoms": {"PBEsol": 1.73, "r²SCAN+rVV10": 1.7, "RPBE": 1.64}, "binding of the last atom, against a lone adatom": {"PBEsol": 1.66, "r²SCAN+rVV10": 1.74}, "energy per atom over the bulk metal": {"PBEsol": 1.46, "r²SCAN+rVV10": 1.51, "RPBE": 1.51}, "binding per atom, against free atoms": {"PBEsol": 7.47, "r²SCAN+rVV10": 6.8, "RPBE": 5.96}, "binding against two clusters, of 3 and 2 atoms": {"PBEsol": 2.63, "r²SCAN+rVV10": 2.97, "RPBE": 2.77}}, "agreement_on_the_sign": {"heaped less flat, for the whole cluster (positive if flat is lower)": "the methods disagree", "binding per atom, against lone adatoms": "all 3 methods agree"}, "reacted_over_the_lowest_intact_in_PBEsol_eV": -1.0, "structures_in_PBEsol": {"surface_cell_ang": [[12.41, 0.0], [0.0, 12.41]], "flat": {"shape": "planar", "raised_atoms": 0, "distances_between_neighbours_ang": [2.63, 2.66, 2.67, 2.72, 2.82, 3.35], "each_atom's_nearest_in_the_slab_ang": ["N 2.08", "N 2.01", "N 2.01", "N 2.09", "N 2.00"], "heights_over_the_clean_slab's_highest_atom_but_H_ang": [1.71, 1.6, 1.62, 1.73, 1.62], "largest_move_of_a_slab_atom_but_H_ang": 0.38, "bader_charge_e": 1.4, "atoms'_Hirshfeld_moments_muB": [0.0, 0.0, 0.0, 0.0, 0.0], "moment_of_the_cell_muB": 0.0, "work_function_eV": 3.61, "binding_within_the_cluster_lifted_off_and_frozen_eV": 17.73, "binding_of_that_frozen_cluster_to_the_slab_eV": 19.62, "distance_to_its_periodic_image_ang": 6.9, "atoms_from_its_middle_ang": ["Ta 0.88 2.09 0.05", "Ta 1.15 -0.71 -0.06", "Ta -1.73 2.36 -0.03", "Ta -1.47 -0.29 0.08", "Ta 1.17 -3.44 -0.04"], "nearest_slab_atoms_ang": ["N 1.31 -3.74 -2.01", "N 1.23 -0.70 -2.07", "N -1.90 2.46 -2.04", "N 1.31 2.46 -1.95", "N -1.89 -0.67 -1.93", "Ta -0.29 0.89 -2.01", "Ta -0.47 -2.36 -1.85", "Ta 2.97 -2.18 -1.94", "Ta -0.28 4.10 -1.89", "Ta -3.54 0.83 -1.96", "Ta 2.95 0.85 -1.97", "Ta -0.36 -5.30 -1.97", "Ta -3.49 4.08 -2.01", "Ta 2.89 -5.41 -1.99"]}, "heaped": {"shape": "three-dimensional", "raised_atoms": 1, "distances_between_neighbours_ang": [2.7, 2.7, 2.71, 2.71, 2.71, 2.71, 2.72, 2.72], "each_atom's_nearest_in_the_slab_ang": ["N 2.05", "Ta 3.93", "N 2.06", "N 2.05", "N 2.06"], "heights_over_the_clean_slab's_highest_atom_but_H_ang": [1.69, 3.62, 1.69, 1.67, 1.71], "largest_move_of_a_slab_atom_but_H_ang": 0.35, "bader_charge_e": 1.29, "atoms'_Hirshfeld_moments_muB": [0.1, 0.8, 0.1, 0.1, 0.1], "moment_of_the_cell_muB": 1.1, "work_function_eV": 3.53, "binding_within_the_cluster_lifted_off_and_frozen_eV": 23.76, "binding_of_that_frozen_cluster_to_the_slab_eV": 13.29, "distance_to_its_periodic_image_ang": 9.7, "atoms_from_its_middle_ang": ["Ta 1.36 1.35 -0.39", "Ta -0.01 0.01 1.54", "Ta -1.35 -1.36 -0.38", "Ta -1.35 1.35 -0.40", "Ta 1.35 -1.36 -0.37"], "nearest_slab_atoms_ang": ["N -1.59 1.58 -2.43", "N 1.61 1.55 -2.42", "N 1.58 -1.59 -2.40", "N -1.56 -1.61 -2.41", "Ta 0.00 -0.02 -2.39", "Ta 0.05 3.25 -2.37", "Ta -3.27 -0.05 -2.38", "Ta 3.29 -0.05 -2.38", "Ta 0.02 -3.30 -2.39", "Ta 3.20 -3.11 -2.41", "Ta -3.21 -3.11 -2.41", "Ta 3.15 3.20 -2.43", "Ta -3.21 3.19 -2.42"]}, "reacted": {"shape": "planar", "distances_between_neighbours_ang": [2.63, 2.71, 2.72, 2.73, 2.77, 3.08], "each_atom's_nearest_in_the_slab_ang": ["N 2.08", "N 2.10", "N 1.97, N 1.99", "N 1.99, N 2.03", "N 2.02"], "heights_over_the_clean_slab's_highest_atom_but_H_ang": [1.69, 1.22, 1.44, 2.0, 1.65], "slab_bonds_parted": {"N–Ta": 6}, "largest_move_of_a_slab_atom_but_H_ang": 2.78, "bader_charge_e": 2.44, "atoms'_Hirshfeld_moments_muB": [0.0, 0.0, 0.0, 0.0, 0.0], "moment_of_the_cell_muB": 0.0, "work_function_eV": 3.7, "distance_to_its_periodic_image_ang": 7.0, "atoms_from_its_middle_ang": ["Ta 1.92 -0.87 0.09", "Ta -0.74 -1.28 -0.38", "Ta -3.42 -0.89 -0.16", "Ta -0.22 1.33 0.40", "Ta 2.45 1.71 0.05"], "nearest_slab_atoms_ang": ["N -4.03 -1.44 -1.95", "N -1.91 0.20 0.53", "N -1.21 2.69 -0.65", "N 2.38 1.98 -1.95", "N 2.48 -1.28 -1.87", "Ta 0.93 0.34 -2.05", "Ta -2.08 0.93 -1.69", "Ta -2.32 -2.97 -1.99", "Ta 0.91 -2.92 -2.01", "Ta 4.09 0.34 -1.89", "Ta -5.31 0.45 -1.94", "Ta 0.53 3.27 -1.73", "Ta 3.99 3.46 -1.96"]}}, "lone_adatom": {"binding_against_the_free_atom_eV": {"PBEsol": 5.74, "r²SCAN+rVV10": 5.09, "RPBE": 4.32}, "in_PBEsol": {"each_atom's_nearest_in_the_slab_ang": ["N 1.94"], "heights_over_the_clean_slab's_highest_atom_but_H_ang": [1.5], "largest_move_of_a_slab_atom_but_H_ang": 0.44, "bader_charge_e": 0.28, "atoms'_Hirshfeld_moments_muB": [0.0], "moment_of_the_cell_muB": 0.0, "work_function_eV": 3.25}}, "free_atom's_unpaired_electrons": {"PBEsol": 3.0, "r²SCAN+rVV10": 3.0, "RPBE": 3.0}, "bulk_metal_cohesive_energy_eV": {"PBEsol": 8.93, "r²SCAN+rVV10": 8.3, "RPBE": 7.48}, "clean_slab_in_PBEsol": {"work_function_eV": 3.39}, "other_runs": "Those of the lone adatom, the clean slab and the other references are in this pair's record of two atoms, and each smaller cluster's in its own.", "notes_on_the_results": {"doubts": ["With 1, 2, 3, 4 and 5 Ta a reacted structure lies lower in PBEsol, so the intact ones that the energies use are only metastable.", "The clean slab is magnetic in r²SCAN+rVV10, which may be an artefact, and the energies there include whatever of that magnetism the metal quenches."]}, "run_times": ["relaxations with a learned potential, and not DFT, 5 runs (101 atoms): 1 to 12 s each on one shared H100.", "search for a cluster's structures on the learned potential PET-MAD-S v1.6.0 (101 atoms): 933 s on 8 vCPUs (AMD EPYC).", "search for a cluster's structures on the learned potential PET-OMat-S v1.0.0 (101 atoms): 427 s on 8 vCPUs (Intel Xeon).", "PBEsol points of a first look at a cluster, in the DFT code, 13 runs (101 atoms): 126 to 202 s each on 8 vCPUs (AMD EPYC).", "PBEsol points of a first look at a cluster (first steps chosen on PET-MAD-S v1.6.0, corrected to them), in the DFT code, 4 runs (101 atoms): 184 to 220 s each on 8 vCPUs (AMD EPYC).", "PBEsol points of a first look at a cluster (first steps chosen on PET-OMat-S v1.0.0, corrected to them), in the DFT code, 6 runs (101 atoms): 139 to 240 s each on 8 vCPUs (AMD EPYC).", "PBEsol points that relax a cluster, in the DFT code, 2 runs (101 atoms): 244 to 262 s each on 8 vCPUs (AMD EPYC).", "PBEsol points that relax a cluster (first steps chosen on PET-OMat-S v1.0.0, corrected to them), in the DFT code, 4 runs (101 atoms): 161 to 288 s each on 8 vCPUs (AMD EPYC).", "PBEsol points that relax a cluster (first steps chosen on PET-MAD-S v1.6.0, corrected to them), in the DFT code, 4 runs (101 atoms): 419 to 484 s each on 8 vCPUs (AMD EPYC).", "PBEsol points that relax a cluster, with the search for lower states, in the DFT code, 2 runs (101 atoms): 594 to 783 s each on 32 vCPUs (AMD EPYC).", "PBEsol points that relax a cluster, with the search for lower states (first steps chosen on PET-OMat-S v1.0.0, corrected to them), in the DFT code, 2 runs (101 atoms): 823 to 2,565 s each on 32 vCPUs (AMD EPYC, Intel Xeon).", "r²SCAN+rVV10 points that relax a cluster, with the search for lower states, in the DFT code (101 atoms): 5,902 s on 32 vCPUs (Intel Xeon).", "RPBE points that relax a cluster, with the search for lower states, in the DFT code (101 atoms): 1,833 s on 32 vCPUs (AMD EPYC).", "PBEsol single points of a cluster lifted off its slab, with the search for lower states, in the DFT code, 2 runs (5 atoms): 150 to 164 s each on 8 vCPUs (AMD EPYC, Intel Xeon).", "r²SCAN+rVV10 points that relax a cluster, with the search for lower states (first steps chosen on PET-OMat-S v1.0.0, corrected to them), in the DFT code (101 atoms): 2,517 s on 32 vCPUs (Intel Xeon).", "RPBE points that relax a cluster, with the search for lower states (first steps chosen on PET-OMat-S v1.0.0, corrected to them), in the DFT code (101 atoms): 4,577 s on 32 vCPUs (Intel Xeon)."]}